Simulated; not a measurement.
{"material": "amorphous Si₉₁Y₉ oxide", "family": "silicate, aluminate and oxynitride glasses", "design": {"Al": 0, "Mg": 0, "Sr": 0, "La": 0, "Y": 9, "Sc": 0, "Ta": 0, "Ti": 0, "nitrogen": 0}, "nominal_atomic_percent": {"Si": 30.8, "Y": 3.05, "O": 66.16}, "method": "One small cell of this glass, which a learned potential quenched from the melt. r²SCAN in the DFT code relaxed the atoms without spin, in a cell whose volume the potential had set, and HSE06 was run on the result. A gap lies between a cell's highest filled and lowest empty levels at Γ, so tail and defect states count. The formation energy is from the elements' crystals and O₂ and N₂ molecules, with no correction. The quench is many orders of magnitude faster than any real melt's, and the glass has no hydrogen or pores, so a deposited film may be denser or lighter. This composition may crystallise or unmix when it is really melted.", "check_against_measurements": "None of these values has been checked against measurements.", "atoms_in_the_cell": {"O": 53, "Si": 25, "Y": 2}, "shows_crystalline_order": false, "formation_energy_ev_per_atom": -2.972, "r2scan_gap_ev": 4.974, "hse06_gap_ev": 6.065, "relaxation": {"converged": true, "steps": 8, "energy_change_ev": -0.1, "largest_force_left_ev_per_angstrom": 0.025}, "structure_from_the_learned_potential": {"cubic_cell_side_angstrom": 10.637, "positions_angstrom": {"O": [[2.832, 4.084, 7.175], [3.724, 6.245, 2.802], [4.051, 8.241, 0.136], [1.369, 1.398, 1.675], [4.942, 5.035, 5.99], [4.954, 4.678, 1.024], [8.543, 1.811, 4.795], [6.746, 0.692, 1.034], [3.207, 6.732, 7.008], [6.669, 4.029, 7.754], [2.044, 7.868, 4.14], [0.928, 5.978, 2.735], [5.414, 9.473, 2.098], [7.795, 6.737, 9.506], [0.713, 10.241, 3.486], [5.469, 8.849, 6.117], [2.806, 3.493, 1.731], [9.488, 5.967, 0.916], [1.102, 9.277, 5.968], [6.134, 2.766, 5.457], [2.733, 10.461, 10.082], [5.896, 6.989, 1.524], [10.565, 4.34, 6.601], [0.962, 3.284, 8.836], [9.084, 4.938, 3.296], [2.506, 5.389, 4.898], [6.326, 0.798, 3.716], [2.299, 9.45, 1.722], [4.696, 2.164, 0.375], [6.921, 1.996, 9.45], [9.063, 2.971, 8.264], [7.527, 5.018, 5.442], [0.832, 1.198, 6.551], [9.992, 5.365, 9.028], [1.216, 2.92, 3.826], [5.106, 0.238, 9.313], [0.161, 3.769, 1.593], [7.358, 8.978, 7.982], [10.628, 10.146, 0.714], [7.703, 7.105, 3.741], [3.269, 4.062, 9.814], [9.245, 8.745, 9.774], [3.198, 1.888, 8.448], [6.648, 8.826, 10.479], [8.064, 9.014, 5.485], [6.267, 5.067, 3.192], [10.006, 8.17, 4.07], [2.878, 10.197, 7.532], [7.97, 9.582, 2.844], [7.875, 4.288, 10.166], [0.402, 10.074, 8.518], [6.824, 0.451, 6.353], [1.352, 8.29, 10.169]], "Si": [[6.308, 4.203, 6.171], [7.601, 3.321, 8.884], [0.749, 8.898, 4.388], [1.055, 10.496, 1.901], [2.66, 9.023, 0.202], [3.56, 0.397, 8.846], [10.326, 4.035, 8.141], [7.665, 5.514, 3.901], [1.392, 2.896, 2.253], [6.65, 10.495, 2.438], [5.882, 1.242, 10.4], [0.078, 9.32, 9.938], [10.237, 5.185, 2.142], [7.742, 8.342, 9.399], [8.802, 5.627, 10.103], [6.888, 9.469, 6.511], [3.908, 3.566, 0.575], [3.367, 5.31, 6.299], [2.289, 6.286, 3.578], [8.404, 8.511, 4.008], [5.172, 5.736, 2.193], [1.192, 10.45, 7.179], [2.541, 3.353, 8.563], [5.505, 8.389, 0.877], [7.015, 1.45, 5.067]], "Y": [[3.447, 8.509, 6.065], [10.441, 2.641, 5.335]]}}, "structure_relaxed_by_dft": {"cubic_cell_side_angstrom": 10.637, "positions_angstrom": {"O": [[2.853, 4.079, 7.168], [3.715, 6.257, 2.779], [4.059, 8.232, 0.13], [1.384, 1.395, 1.67], [4.96, 5.046, 5.972], [4.961, 4.639, 1.051], [8.517, 1.798, 4.842], [6.727, 0.694, 1.053], [3.226, 6.732, 6.98], [6.672, 3.996, 7.733], [2.047, 7.847, 4.136], [0.929, 5.944, 2.726], [5.428, 9.44, 2.101], [7.796, 6.747, 9.486], [0.732, 10.228, 3.47], [5.518, 8.813, 6.087], [2.751, 3.528, 1.709], [9.471, 5.983, 0.91], [1.153, 9.284, 5.948], [6.091, 2.759, 5.43], [2.713, 10.449, 10.094], [5.908, 6.963, 1.487], [10.565, 4.316, 6.611], [0.969, 3.319, 8.861], [9.071, 4.981, 3.287], [2.534, 5.362, 4.877], [6.311, 0.743, 3.745], [2.317, 9.438, 1.718], [4.651, 2.147, 0.391], [6.896, 2.021, 9.472], [9.062, 2.982, 8.28], [7.544, 4.978, 5.437], [0.873, 1.195, 6.557], [9.98, 5.364, 9.03], [1.171, 2.95, 3.797], [5.097, 0.244, 9.337], [0.11, 3.762, 1.562], [7.372, 8.997, 7.98], [0.026, 10.149, 0.698], [7.67, 7.142, 3.82], [3.295, 4.08, 9.801], [9.264, 8.747, 9.789], [3.165, 1.883, 8.477], [6.656, 8.835, 10.477], [8.101, 9.122, 5.484], [6.256, 5.102, 3.219], [10.009, 8.178, 4.09], [2.902, 10.187, 7.545], [7.979, 9.578, 2.834], [7.848, 4.315, 10.161], [0.407, 10.053, 8.499], [6.76, 0.472, 6.39], [1.361, 8.272, 10.164]], "Si": [[6.31, 4.18, 6.159], [7.602, 3.329, 8.888], [0.768, 8.891, 4.385], [1.081, 10.494, 1.89], [2.658, 9.005, 0.198], [3.552, 0.402, 8.866], [10.327, 4.038, 8.145], [7.661, 5.536, 3.924], [1.348, 2.907, 2.236], [6.646, 10.48, 2.452], [5.866, 1.259, 10.421], [0.099, 9.319, 9.928], [10.214, 5.182, 2.125], [7.757, 8.351, 9.393], [8.796, 5.63, 10.095], [6.898, 9.499, 6.512], [3.886, 3.565, 0.573], [3.387, 5.3, 6.282], [2.283, 6.257, 3.569], [8.411, 8.544, 4.027], [5.169, 5.727, 2.194], [1.222, 10.448, 7.168], [2.541, 3.369, 8.565], [5.51, 8.375, 0.871], [6.992, 1.446, 5.086]], "Y": [[3.495, 8.514, 6.054], [10.427, 2.618, 5.347]]}}, "run_times": ["a learned potential's quench at 7 K/ps in LAMMPS, 4 melts to a run, 4 runs (399 atoms): 3,320 to 3,396 s each on 4 vCPUs (AMD EPYC).", "a learned potential's quench of 6 small cells in LAMMPS (80 atoms): 174 s on 4 vCPUs (AMD EPYC).", "r²SCAN relaxation, 6 runs (80 to 82 atoms): 32 to 59 s each on 16 vCPUs (AMD EPYC, Intel Xeon).", "r²SCAN single point, 6 runs (80 to 82 atoms): 6 to 17 s each on 16 vCPUs (AMD EPYC).", "HSE06 single point, 6 runs (80 to 82 atoms): 14 to 21 s each on 16 vCPUs (AMD EPYC, Intel Xeon)."]}